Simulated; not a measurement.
{"series": "Pairs of a vacancy of O with a defect on a site of Hf in zircon-type HfSiO4, at the charge +1", "what_changes": "the partner", "about": "These values are gathered from the members' own records, and the series may have further members that aren't given here. A pair of members is compared in the methods that have both. The methods disagree on it if two put it in opposite orders, each by more than any stated margin, and it's otherwise too close to tell if one is within that margin. Signs are counted likewise. A percentage is null where the mean size is within the margin. Agreement between methods doesn't show that they're right.", "quantities": [{"quantity": "the relaxation volume with the Fermi level tied to the conduction band's edge, in Å³", "methods_and_checks": ["Plane-wave PAW DFT, from supercells' stresses, with each method on its own lattice. Against measurements, and as a share of their mean size, HSE06 missed the volumes of 12 dopants in Si, Ge, GaAs and diamond by 20% on average, the pressure shifts of 16 levels in Si, Ge, GaAs and InP by 19%, and the traceless dipoles of 6 defects in Si and diamond by 26%, with every clear sign right. Most of those levels' shifts are largely the band's own. No other host was checked, and so no oxide or nitride."], "members": [{"member": "La on a site of Hf", "HSE06": 18.0, "DD-r²SCAN": 17.5, "r²SCAN": 17.5}, {"member": "Ti on a site of Hf", "HSE06": 3.9, "DD-r²SCAN": 3.6, "r²SCAN": 3.4}, {"member": "Y on a site of Hf", "HSE06": 12.1, "DD-r²SCAN": 11.8, "r²SCAN": 11.9}], "agreement": {"margin": 0.7, "all methods": {"on_each_member's_sign": {"agree": 3, "disagree": 0}, "on_each_pair's_order": {"agree": 3, "disagree": 0}}, "DD-r²SCAN against HSE06": {"on_each_member's_sign": {"agree": 3, "disagree": 0}, "on_each_pair's_order": {"agree": 3, "disagree": 0}, "mean_difference": -0.367, "mean_absolute_difference_as_percent_of_the_mean_size": 3.2, "mean_absolute_difference_in_changes_between_members_as_percent_of_their_mean_size": 1.4}, "r²SCAN against HSE06": {"on_each_member's_sign": {"agree": 3, "disagree": 0}, "on_each_pair's_order": {"agree": 3, "disagree": 0}, "mean_difference": -0.4, "mean_absolute_difference_as_percent_of_the_mean_size": 3.5, "mean_absolute_difference_in_changes_between_members_as_percent_of_their_mean_size": 2.1}}}]}